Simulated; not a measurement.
{"series": "Thermal ALD on C54-TiSi₂(131) from TiBr4", "what_changes": "the co-reactant", "about": "These values are gathered from the members' own records, and the series may have further members that aren't given here. A pair of members is compared in the methods that have both. The methods disagree on it if two put it in opposite orders, each by more than any stated margin, and it's otherwise too close to tell if one is within that margin. Signs are counted likewise. A percentage is null where the mean size is within the margin. Agreement between methods doesn't show that they're right.", "quantities": [{"quantity": "the lowest temperature at which the film grows, limited or not, in K", "methods_and_checks": ["Our own mean-field simulations of thermal ALD on one face of the film, every 25 °C from 50 to 650 °C, with rate constants from plane-wave DFT: rev-vdW-DF2's structures and vibrations, and each functional's single points. The model has only the film's own surface and buries free carbon only where a quantity says so, so it can miss the decomposition that ends a real window. It assumes that by-products never return, so that an uphill cycle can run, that a dose of Si or B limits itself, and that just one layer of a compound film can react in a cycle, and mixes freely. It also assumes that H and a co-reactant's own species don't crowd the precursor's, though in DFT's layers they do. Many windows rest on that, so a note gives rev-vdW-DF2's value with shared crowding where it differs. Each cycle has its own list of steps, whose choice can change a carbon-bearing precursor's growth hundreds of times, and decide whether there is any. A full layer can jam, since a step's products need their whole size in it, which can give a false lack of growth. Growth can be very sensitive to those sizes: making one residue 7% smaller cut one cycle's a hundredfold, and giving fragments that differ only in H their own sizes, in place of one, moved some onsets by over 200 K, in several functionals alike. Growth counts as the film's where it's near its composition, the precursor doesn't go on depositing with its residues, and no one foreign solid stays favoured, with over one atom a nm² of its foreign elements on the face, through all the doses (in unlimited growth, the precursor's) of the last cycle, or of most of the last ones where they swing. One usually is after some dose, so a real film may be impure. Growth doesn't count as self-limited where a longer dose of the precursor, or of a co-reactant with Al or Zn, was found to raise the deposit steeply, to several layers. All four functionals put every checked deposition from a halide, a carbonyl or RuO4 too far uphill, by about half of its enthalpy's mean size, so a lack of growth, or etching, may be false even where they agree. This model missed our pass mark against published processes (70% of each outcome right, and temperatures within 50 K, better than guessing their median and 75% in order). So did an earlier version, whose cases guided its changes. It ran at its own doses, on flat faces, and is fitted to no case, but wasn't built blind to any. Growth counted, self-limited or not, at any temperature that the paper tried, unless one foreign solid stayed favoured. The figures are rev-vdW-DF2's. Its new cases are too few for a pass. Of 6 processes that grew the metal, it grew it in 3, but all of those are just old cases with one more dose. In 6 that grew an oxide or a nitride, it grew no metal, but nothing else either. For 7 precursors, its temperatures of decomposition were a mean 219 K from the published ones (42% of the absolute temperature; +162 K with its sign), or 120 K (23%; +40 K) if their carbon can become graphite, against 85 K for guessing their median. Many of the published ones are only upper bounds, and one is disputed. On the old cases, which are no test of the changes, it grew the metal in 19 of the 24 that did (RPBE in 4, and rev-vdW-DF2 in 2 if every adsorbate crowds every other), and wrongly in 3 of the 11 that didn't. It was off by 78 K (16%; +58 K) in 18 lowest reported temperatures of growth, against 47 K for guessing, and by 267 K (50%; +255 K) in 8 of decomposition, or 126 K (24%; +37 K) with graphite, against 86 K. Temperatures outside 50 to 650 °C count as those ends, and without graphite 9 of the 15 precursors didn't decompose below 650 °C. Most of the processes that grew the metal burn the ligands of Ru, Rh or Ir, and none confirms the model's growth from a chloride, or of a silicide or an aluminide. The model also missed our pass mark on published processes for Co, Cu, Ni, Pt, W and four nitrides, with no silicide or aluminide among them. They were listed beforehand, but the model was then changed after runs on closely related cycles, and a few weren't calculated. In rev-vdW-DF2 it grew the metal in 13 of 15 that did (7 if every adsorbate crowds every other, and 4 in RPBE), though two of those were only a Cu precursor's own decomposition. The count stayed at 13 until more of nitrogen's steps were added, which made it 14, but that came after these results had been seen, so the gain is no test. It grew the metal in just 2 of 12 more that had been set aside as poorer tests. It grew a conducting nitride in 2 of 10 that did, and only from 450 °C. Of 28 that gave an oxide, another nitride or nothing, it wrongly grew the conductor in 11 (4 with that crowding), and nothing in 14. With O₂ or O₃ as the only co-reactant, all 12 processes of Co, Cu, Ni and W really gave oxides, but it gave the metal in 7. It was off by a mean 122 K (23% of the absolute temperature; +89 K with its sign) in 11 lowest reported temperatures of growth, most of all on the nitrides, against 79 K for guessing their median. In 11 temperatures of decomposition, many only bounds and none on Cu or Ni, it was off by 264 K (51%; +264 K), or 135 K (26%; +84 K) with graphite, against 66 K. Those figures count as 650 °C the 2 that didn't grow below that, and the 7 that didn't decompose (1 with graphite)."], "members": [{"member": "Si2Cl6 and then H2", "note": "None up to 923 K in rev-vdW-DF2, r²SCAN+rVV10, optB88-vdW and RPBE. Its outcome depends on steps whose tops weren't found. Up to 400 °C the film is etched as TiBr3 in only some functionals (325 to 400 °C in RPBE), so that may be their error."}, {"member": "Si2H6", "note": "None up to 923 K in r²SCAN+rVV10. With shared crowding, 723 K. Up to 400 °C the film is etched as TiBr3 in only some functionals (400 °C in RPBE), so that may be their error. Near or below the simulated amounts of Si*, DFT's layers rebuild the face or react, so their saturation is unsure, and a real face may go on reacting.", "rev-vdW-DF2": 673.0, "optB88-vdW": 698.0, "RPBE": 573.0}, {"member": "Si3H8", "note": "None up to 923 K in r²SCAN+rVV10. With shared crowding, 698 K. Up to 400 °C the film is etched as TiBr3 in only some functionals (400 °C in RPBE), so that may be their error.", "rev-vdW-DF2": 673.0, "optB88-vdW": 698.0, "RPBE": 573.0}, {"member": "SiCl4 and then H2", "note": "None up to 923 K in r²SCAN+rVV10, optB88-vdW and RPBE. With shared crowding, none. Up to 400 °C the film is etched as TiBr3 in only some functionals (400 °C in r²SCAN+rVV10; 325 to 400 °C in RPBE), so that may be their error.", "rev-vdW-DF2": 673.0}, {"member": "SiH2Cl2", "note": "None up to 923 K in r²SCAN+rVV10. With shared crowding, 723 K. Up to 400 °C the film is etched as TiBr3 in only some functionals (400 °C in RPBE), so that may be their error. Near or below the simulated amounts of Si*, DFT's layers rebuild the face or react, so their saturation is unsure, and a real face may go on reacting.", "rev-vdW-DF2": 673.0, "optB88-vdW": 698.0, "RPBE": 573.0}, {"member": "SiH2I2", "note": "None up to 923 K in r²SCAN+rVV10. With shared crowding, 723 K. Up to 400 °C the film is etched as TiBr3 in only some functionals (400 °C in RPBE), so that may be their error.", "rev-vdW-DF2": 673.0, "optB88-vdW": 698.0, "RPBE": 573.0}, {"member": "SiH3CH3", "note": "None up to 923 K in rev-vdW-DF2, r²SCAN+rVV10, optB88-vdW and RPBE. With shared crowding, 748 K. Up to 400 °C the film is etched as TiBr3 in only some functionals (400 °C in RPBE), so that may be their error. Near or below the simulated amounts of Si*, DFT's layers rebuild the face or react, so their saturation is unsure, and a real face may go on reacting."}, {"member": "SiH3Cl", "note": "None up to 923 K in rev-vdW-DF2 and r²SCAN+rVV10. Up to 400 °C the film is etched as TiBr3 in only some functionals (400 °C in RPBE), so that may be their error. Near or below the simulated amounts of Si*, DFT's layers rebuild the face or react, so their saturation is unsure, and a real face may go on reacting.", "optB88-vdW": 773.0, "RPBE": 573.0}, {"member": "SiH3N(CH3)2", "note": "None up to 923 K in rev-vdW-DF2, r²SCAN+rVV10 and optB88-vdW. With shared crowding, 698 K. Up to 400 °C the film is etched as TiBr3 in only some functionals (400 °C in RPBE), so that may be their error. Near or below the simulated amounts of Si*, DFT's layers rebuild the face or react, so their saturation is unsure, and a real face may go on reacting.", "RPBE": 573.0}, {"member": "SiH4", "note": "With shared crowding, 723 K. Up to 400 °C the film is etched as TiBr3 in only some functionals (400 °C in RPBE), so that may be their error. Near or below the simulated amounts of Si*, DFT's layers rebuild the face or react, so their saturation is unsure, and a real face may go on reacting.", "rev-vdW-DF2": 673.0, "r²SCAN+rVV10": 798.0, "optB88-vdW": 673.0, "RPBE": 573.0}, {"member": "SiH4 and then H2", "note": "With shared crowding, 723 K. Up to 400 °C the film is etched as TiBr3 in only some functionals (400 °C in RPBE), so that may be their error. Near or below the simulated amounts of Si*, DFT's layers rebuild the face or react, so their saturation is unsure, and a real face may go on reacting.", "rev-vdW-DF2": 648.0, "r²SCAN+rVV10": 673.0, "optB88-vdW": 648.0, "RPBE": 573.0}, {"member": "SiHCl3 and then H2", "note": "None up to 923 K in rev-vdW-DF2, r²SCAN+rVV10, optB88-vdW and RPBE. With shared crowding, 623 K. "}], "agreement": {"all methods but RPBE": {"on_each_member's_sign": {"agree": 6, "disagree": 0}, "on_each_pair's_order": {"agree": 0, "disagree": 0, "too_close_to_tell": 15}}, "all methods": {"on_each_member's_sign": {"agree": 7, "disagree": 0}, "on_each_pair's_order": {"agree": 0, "disagree": 0, "too_close_to_tell": 21}}, "optB88-vdW against rev-vdW-DF2": {"on_each_member's_sign": {"agree": 6, "disagree": 0}, "on_each_pair's_order": {"agree": 0, "disagree": 0, "too_close_to_tell": 15}, "mean_difference": 16.7, "mean_absolute_difference_as_percent_of_the_mean_size": 2.5, "mean_absolute_difference_in_changes_between_members_as_percent_of_their_mean_size": null}, "r²SCAN+rVV10 against rev-vdW-DF2": {"on_each_member's_sign": {"agree": 2, "disagree": 0}, "on_each_pair's_order": {"agree": 0, "disagree": 0, "too_close_to_tell": 1}, "mean_difference": 75.0, "mean_absolute_difference_as_percent_of_the_mean_size": 11.4, "mean_absolute_difference_in_changes_between_members_as_percent_of_their_mean_size": null}, "RPBE against rev-vdW-DF2": {"on_each_member's_sign": {"agree": 6, "disagree": 0}, "on_each_pair's_order": {"agree": 0, "disagree": 0, "too_close_to_tell": 15}, "mean_difference": -95.8, "mean_absolute_difference_as_percent_of_the_mean_size": 14.3, "mean_absolute_difference_in_changes_between_members_as_percent_of_their_mean_size": null}}}, {"quantity": "the width of the film's window of self-limited growth up to 400 °C, in K (25 for each temperature in it)", "methods_and_checks": ["Our own mean-field simulations of thermal ALD on one face of the film, every 25 °C from 50 to 650 °C, with rate constants from plane-wave DFT: rev-vdW-DF2's structures and vibrations, and each functional's single points. The model has only the film's own surface and buries free carbon only where a quantity says so, so it can miss the decomposition that ends a real window. It assumes that by-products never return, so that an uphill cycle can run, that a dose of Si or B limits itself, and that just one layer of a compound film can react in a cycle, and mixes freely. It also assumes that H and a co-reactant's own species don't crowd the precursor's, though in DFT's layers they do. Many windows rest on that, so a note gives rev-vdW-DF2's value with shared crowding where it differs. Each cycle has its own list of steps, whose choice can change a carbon-bearing precursor's growth hundreds of times, and decide whether there is any. A full layer can jam, since a step's products need their whole size in it, which can give a false lack of growth. Growth can be very sensitive to those sizes: making one residue 7% smaller cut one cycle's a hundredfold, and giving fragments that differ only in H their own sizes, in place of one, moved some onsets by over 200 K, in several functionals alike. Growth counts as the film's where it's near its composition, the precursor doesn't go on depositing with its residues, and no one foreign solid stays favoured, with over one atom a nm² of its foreign elements on the face, through all the doses (in unlimited growth, the precursor's) of the last cycle, or of most of the last ones where they swing. One usually is after some dose, so a real film may be impure. Growth doesn't count as self-limited where a longer dose of the precursor, or of a co-reactant with Al or Zn, was found to raise the deposit steeply, to several layers. All four functionals put every checked deposition from a halide, a carbonyl or RuO4 too far uphill, by about half of its enthalpy's mean size, so a lack of growth, or etching, may be false even where they agree. This model missed our pass mark against published processes (70% of each outcome right, and temperatures within 50 K, better than guessing their median and 75% in order). So did an earlier version, whose cases guided its changes. It ran at its own doses, on flat faces, and is fitted to no case, but wasn't built blind to any. Growth counted, self-limited or not, at any temperature that the paper tried, unless one foreign solid stayed favoured. The figures are rev-vdW-DF2's. Its new cases are too few for a pass. Of 6 processes that grew the metal, it grew it in 3, but all of those are just old cases with one more dose. In 6 that grew an oxide or a nitride, it grew no metal, but nothing else either. For 7 precursors, its temperatures of decomposition were a mean 219 K from the published ones (42% of the absolute temperature; +162 K with its sign), or 120 K (23%; +40 K) if their carbon can become graphite, against 85 K for guessing their median. Many of the published ones are only upper bounds, and one is disputed. On the old cases, which are no test of the changes, it grew the metal in 19 of the 24 that did (RPBE in 4, and rev-vdW-DF2 in 2 if every adsorbate crowds every other), and wrongly in 3 of the 11 that didn't. It was off by 78 K (16%; +58 K) in 18 lowest reported temperatures of growth, against 47 K for guessing, and by 267 K (50%; +255 K) in 8 of decomposition, or 126 K (24%; +37 K) with graphite, against 86 K. Temperatures outside 50 to 650 °C count as those ends, and without graphite 9 of the 15 precursors didn't decompose below 650 °C. Most of the processes that grew the metal burn the ligands of Ru, Rh or Ir, and none confirms the model's growth from a chloride, or of a silicide or an aluminide. The model also missed our pass mark on published processes for Co, Cu, Ni, Pt, W and four nitrides, with no silicide or aluminide among them. They were listed beforehand, but the model was then changed after runs on closely related cycles, and a few weren't calculated. In rev-vdW-DF2 it grew the metal in 13 of 15 that did (7 if every adsorbate crowds every other, and 4 in RPBE), though two of those were only a Cu precursor's own decomposition. The count stayed at 13 until more of nitrogen's steps were added, which made it 14, but that came after these results had been seen, so the gain is no test. It grew the metal in just 2 of 12 more that had been set aside as poorer tests. It grew a conducting nitride in 2 of 10 that did, and only from 450 °C. Of 28 that gave an oxide, another nitride or nothing, it wrongly grew the conductor in 11 (4 with that crowding), and nothing in 14. With O₂ or O₃ as the only co-reactant, all 12 processes of Co, Cu, Ni and W really gave oxides, but it gave the metal in 7. It was off by a mean 122 K (23% of the absolute temperature; +89 K with its sign) in 11 lowest reported temperatures of growth, most of all on the nitrides, against 79 K for guessing their median. In 11 temperatures of decomposition, many only bounds and none on Cu or Ni, it was off by 264 K (51%; +264 K), or 135 K (26%; +84 K) with graphite, against 66 K. Those figures count as 650 °C the 2 that didn't grow below that, and the 7 that didn't decompose (1 with graphite)."], "members": [{"member": "Si2Cl6 and then H2", "note": "Its outcome depends on steps whose tops weren't found. Up to 400 °C the film is etched as TiBr3 in only some functionals (325 to 400 °C in RPBE), so that may be their error.", "rev-vdW-DF2": 0.0, "r²SCAN+rVV10": 0.0, "optB88-vdW": 0.0, "RPBE": 0.0}, {"member": "Si2H6", "note": "With shared crowding, 0 K. Up to 400 °C the film is etched as TiBr3 in only some functionals (400 °C in RPBE), so that may be their error. Near or below the simulated amounts of Si*, DFT's layers rebuild the face or react, so their saturation is unsure, and a real face may go on reacting.", "r²SCAN+rVV10": 0.0, "optB88-vdW": 0.0}, {"member": "Si3H8", "note": "With shared crowding, 0 K. Up to 400 °C the film is etched as TiBr3 in only some functionals (400 °C in RPBE), so that may be their error.", "r²SCAN+rVV10": 0.0, "optB88-vdW": 0.0}, {"member": "SiCl4 and then H2", "note": "With shared crowding, 0 K. Up to 400 °C the film is etched as TiBr3 in only some functionals (400 °C in r²SCAN+rVV10; 325 to 400 °C in RPBE), so that may be their error.", "r²SCAN+rVV10": 0.0, "optB88-vdW": 0.0, "RPBE": 0.0}, {"member": "SiH2Cl2", "note": "With shared crowding, 0 K. Up to 400 °C the film is etched as TiBr3 in only some functionals (400 °C in RPBE), so that may be their error. Near or below the simulated amounts of Si*, DFT's layers rebuild the face or react, so their saturation is unsure, and a real face may go on reacting.", "r²SCAN+rVV10": 0.0, "optB88-vdW": 0.0}, {"member": "SiH2I2", "note": "With shared crowding, 0 K. Up to 400 °C the film is etched as TiBr3 in only some functionals (400 °C in RPBE), so that may be their error.", "r²SCAN+rVV10": 0.0, "optB88-vdW": 0.0}, {"member": "SiH3CH3", "note": "Up to 400 °C the film is etched as TiBr3 in only some functionals (400 °C in RPBE), so that may be their error. Near or below the simulated amounts of Si*, DFT's layers rebuild the face or react, so their saturation is unsure, and a real face may go on reacting.", "rev-vdW-DF2": 0.0, "r²SCAN+rVV10": 0.0, "optB88-vdW": 0.0, "RPBE": 0.0}, {"member": "SiH3Cl", "note": "Up to 400 °C the film is etched as TiBr3 in only some functionals (400 °C in RPBE), so that may be their error. Near or below the simulated amounts of Si*, DFT's layers rebuild the face or react, so their saturation is unsure, and a real face may go on reacting.", "rev-vdW-DF2": 0.0, "r²SCAN+rVV10": 0.0, "optB88-vdW": 0.0}, {"member": "SiH3N(CH3)2", "note": "Up to 400 °C the film is etched as TiBr3 in only some functionals (400 °C in RPBE), so that may be their error. Near or below the simulated amounts of Si*, DFT's layers rebuild the face or react, so their saturation is unsure, and a real face may go on reacting.", "rev-vdW-DF2": 0.0, "r²SCAN+rVV10": 0.0, "optB88-vdW": 0.0}, {"member": "SiH4", "note": "With shared crowding, 0 K. Up to 400 °C the film is etched as TiBr3 in only some functionals (400 °C in RPBE), so that may be their error. Near or below the simulated amounts of Si*, DFT's layers rebuild the face or react, so their saturation is unsure, and a real face may go on reacting.", "r²SCAN+rVV10": 0.0}, {"member": "SiH4 and then H2", "note": "With shared crowding, 0 K. Up to 400 °C the film is etched as TiBr3 in only some functionals (400 °C in RPBE), so that may be their error. Near or below the simulated amounts of Si*, DFT's layers rebuild the face or react, so their saturation is unsure, and a real face may go on reacting."}, {"member": "SiHCl3 and then H2", "note": "With shared crowding, 75 K. ", "rev-vdW-DF2": 0.0, "r²SCAN+rVV10": 0.0, "optB88-vdW": 0.0, "RPBE": 0.0}]}]}